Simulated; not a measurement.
{"material": "Pm-3m Sr₃BiN(110) on P-4m2 InGaSb₂(100) [zincblende (110)]", "family": "junctions of semiconductors and insulators", "design": {"substrate": "InGaSb2", "film": "Sr3BiN", "fit": 1}, "method": "One abrupt interface between two stoichiometric slabs in vacuum, at 0 K, with the film strained to the substrate. The bulk runs that line the slabs up are on that build too, but HSE06's edges are from an earlier one, and keep the places that they have there against the middle of r²SCAN+rVV10's gap. Indices are on the axes of each space group's standard setting. Each crystal was relaxed beforehand in r²SCAN+rVV10 in VASP. The learned potential PET-MAD ranked its faces and endings, and with D3 chose the arrangement, and but for magnetic metals and some other magnets set the film's thinning and inner displacements and each slab's far face, which DFT holds as they are. On earlier builds of our DFT code (PAW, 480 eV, dipole correction), r²SCAN+rVV10 first relaxed up to 6 Å on each side of the interface, and the same atoms of each slab alone, for up to three pairs of endings. The values are those of the pair with the highest work of separation less the cost of its two cuts, which is the potential's less what the bare slabs gain in DFT. Band edges are those of the unstrained bulk crystals in HSE06, plus any spin–orbit shift, lined up by the atoms' potentials in each slab's middle, and followed to the interface along any field there. The spin–orbit shifts of InGaSb₂ and Sr₃BiN are HSE06's own, on that build. They're how far the whole zone's edges move, against the mean potential, when the coupling is turned on.", "check_against_measurements": {"summary": "The valence offsets were compared with published measurements on 103 pairs, whatever face was measured, and the conduction offsets on 40, many of them derived from measured gaps. They were 0.91 and 0.93 eV off (root mean square). Half of the valence offsets were within 0.38 eV, but 19 missed by over 1 eV, and the worst by 3.9 eV. Sorted afterwards, those with a face that is said to be made neutral by a partly filled plane, or with a warning of a field, did no better than predicting no change, and those with a gap of over 6 eV were about 1.2 eV off. The work and the dipole are unchecked. About a fifth of the library was added after this comparison: most of its magnets, ordered alloys and semimetals, every crystal of over 24 atoms, and those with Pr, Nd or a noble gas.", "properties": {"valence offset": {"bar": "missed, with a mean error in a change of 0.92 eV, against a bar of 0.35 and 1.76 for predicting no change", "least_change_taken_as_resolved": "0.95 eV"}, "conduction offset": {"bar": "missed, with a mean error in a change of 0.70 eV, against a bar of 0.35 and 1.42 for predicting no change", "least_change_taken_as_resolved": "0.95 eV"}}}, "warnings": ["Under this face, InGaSb₂'s ordered cell has planes with unlike shares of In and Ga, where a random alloy's are alike. So its bare levels and the values belong to this ordering and ending, and needn't be the alloy's.", "InGaSb₂ is a small ordered cell, which stands for a crystal whose mixed atoms are usually disordered. Its gap and band edges may differ from a random one's by a few tenths of an eV.", "Nothing tests how far the two crystals would react in time, or whether this interface could be grown. Other faces, endings or oxygen contents can give very different values."], "caution": "Some of these results are doubtful; see the notes after them.", "substrate": {"formula": "InGaSb2", "space_group": "P-4m2", "lattice_lengths_A": [4.445, 4.445, 6.388], "face": "(100)", "cells_in_the_ending": 1, "outer_planes_before_relaxing": "InSb, GaSb at 2.2 Å", "on_the_relaxed_bare_face": "each element's outermost atom lies at a depth of 0.0 Å for Sb, 0.7 Å for In and 2.4 Å for Ga", "hse06_gap_eV": 0.08, "r2scan_rvv10_gap_without_spin_orbit_coupling_eV": 0.07, "spin_orbit_coupling_included": true, "bare_ionisation_energy_eV": 4.41, "bare_electron_affinity_eV": 4.33}, "film": {"formula": "Sr3BiN", "space_group": "Pm-3m", "lattice_lengths_A": [5.209, 5.209, 5.209], "face": "(110)", "cells_in_the_ending": 1, "outer_planes_before_relaxing": "Sr, SrBiN at 1.8 Å (the cut goes through a plane of Sr₂, and leaves it partly filled, with Sr)", "on_the_relaxed_bare_face": "each element's outermost atom lies at a depth of 0.0 Å for Sr, 1.4 Å for N and 1.5 Å for Bi", "note": "The lattice lengths are the unstrained crystal's, and the bare levels the strained film's.", "hse06_gap_eV": 0.58, "r2scan_rvv10_gap_without_spin_orbit_coupling_eV": 0.55, "spin_orbit_coupling_included": true, "bare_ionisation_energy_eV": 1.71, "bare_electron_affinity_eV": 1.13}, "fit": "3 cells of Sr₃BiN(110) on 4 of InGaSb₂(100), with [1-11] along [010], in 113.6 Å² and 170 atoms; the film is strained by +0.1% and −1.5% in the plane and +0.4% along its normal", "values": {"valence_offset_eV": -0.03, "conduction_offset_eV": 0.46, "work_of_separation_J_per_m2": 0.73, "shortest_distance_across_A": 2.14, "interface_dipole_eV": -2.73, "alignment": "between types I and II, as the two valence edges are nearly level"}, "standard_errors": {"valence_offset_eV": 0.2, "conduction_offset_eV": 0.2, "interface_dipole_eV": 0.2}, "definitions": {"valence_offset_eV": "The film's valence edge less the substrate's.", "conduction_offset_eV": "The film's conduction edge less the substrate's.", "work_of_separation_J_per_m2": "The energy to part the interface into two relaxed slabs, with the film still strained.", "shortest_distance_across_A": "The shortest distance between an atom of the substrate and one of the film.", "interface_dipole_eV": "How far joining raises the film's levels against the substrate's, from where a common vacuum level puts them.", "standard_errors": "Rough allowances for tied endings, a field in a slab, charge in r²SCAN's bands or a semimetal's gap on the k-mesh. They aren't statistical, and leave out the method's own error."}, "search": ["the learned potential PET-MAD, with D3's dispersion, relaxed 32 placings of 2 pairs of endings, and has a work of separation of 0.83 J/m² for this one", "InGaSb₂ ends, before relaxing and in one cell of its face, in InSb, GaSb at 2.2 Å", "Sr₃BiN ends, before relaxing and in one cell of its face, in Sr, SrBiN at 1.8 Å (the cut goes through a plane of Sr₂, and leaves it partly filled, with Sr)", "InGaSb₂'s indices are on its ordered cell's axes, and its (100) is the (110) face of its parent zincblende"], "other_endings": null, "bonding": "shortest distance across 2.14 Å (N–In, the film's atom first); contacts within 1.17 times their covalent radii and 0.7 Å of both atoms' shortest: N–In 0.9 per nm² at 2.14 Å, Sr–Sb 6.2 per nm² at 3.10–3.81 Å, Bi–In 0.9 per nm² at 3.21 Å, Sr–In 5.3 per nm² at 3.40–3.71 Å", "structure": {"cell_A": [[8.889, 0.0, 0.0], [0.0, 12.776, 0.0], [0.0, 0.0, 57.6]], "symbols": "Ga Sb In Sb Ga Sb In Sb Ga Sb In Sb Ga Sb In Sb Ga Sb In Sb Ga Sb In Sb Ga Sb In Sb Ga Sb In Sb Ga Sb In Sb Ga Sb In Sb Ga Sb In Sb Ga Sb In Sb Ga Sb In Sb Ga Sb In Sb Ga Sb In Sb Ga Sb In Sb Ga Sb In Sb Ga Sb In Sb Ga Sb In Sb Ga Sb In Sb Sr Sr Bi N Sr Sr Sr Bi N Sr Sr Sr Bi N Sr Sr Sr Bi N Sr Sr Sr Bi N Sr Sr Sr Bi N Sr Sr Sr Bi N Sr Sr Sr Bi N Sr Sr Sr Bi N Sr Sr Sr Bi N Sr Sr Sr Bi N Sr Sr Sr Bi N Sr Sr Sr Bi N Sr Sr Sr Bi N Sr Sr Sr Bi N Sr Sr Sr Bi N Sr Sr Sr Bi N Sr Sr Sr Bi N Sr", "substrate_atoms": 80, "positions_from_the_learned_potential_A": [[2.22, 2.76, 7.84], [8.89, 1.56, 6.98], [0.0, 0.08, 9.41], [2.22, 4.74, 9.57], [2.22, 3.19, 11.74], [0.0, 1.71, 11.74], [0.0, 0.0, 13.96], [2.22, 4.68, 13.96], [2.22, 3.19, 16.18], [0.0, 1.71, 16.18], [0.0, 0.0, 18.4], [2.22, 4.68, 18.4], [2.22, 3.19, 20.63], [0.0, 1.71, 20.63], [0.06, 0.11, 22.97], [2.18, 4.64, 22.84], [2.27, 3.17, 25.07], [0.02, 1.62, 25.39], [8.41, 12.69, 27.98], [2.53, 4.79, 27.17], [2.22, 9.15, 7.84], [8.89, 7.95, 6.98], [0.0, 6.47, 9.41], [2.22, 11.12, 9.57], [2.22, 9.58, 11.74], [0.0, 8.1, 11.74], [0.0, 6.39, 13.96], [2.22, 11.07, 13.96], [2.22, 9.58, 16.18], [0.0, 8.1, 16.18], [0.0, 6.39, 18.4], [2.22, 11.07, 18.4], [2.22, 9.58, 20.63], [0.0, 8.1, 20.63], [8.88, 6.43, 22.88], [2.21, 11.12, 22.78], [2.17, 9.75, 25.04], [8.82, 8.28, 25.05], [0.12, 5.91, 26.49], [1.99, 11.22, 27.24], [6.66, 2.76, 7.84], [4.44, 1.56, 6.98], [4.45, 0.08, 9.41], [6.67, 4.74, 9.57], [6.67, 3.19, 11.74], [4.44, 1.71, 11.74], [4.44, 0.0, 13.96], [6.67, 4.68, 13.96], [6.67, 3.19, 16.18], [4.44, 1.71, 16.18], [4.44, 0.0, 18.4], [6.67, 4.68, 18.4], [6.67, 3.19, 20.63], [4.44, 1.71, 20.63], [4.43, 0.03, 22.9], [6.65, 4.69, 22.79], [6.71, 3.03, 24.85], [4.46, 1.63, 25.22], [4.41, 12.65, 27.53], [6.67, 4.45, 27.0], [6.66, 9.15, 7.84], [4.44, 7.95, 6.98], [4.45, 6.47, 9.41], [6.67, 11.12, 9.57], [6.67, 9.58, 11.74], [4.44, 8.1, 11.74], [4.44, 6.39, 13.96], [6.67, 11.07, 13.96], [6.67, 9.58, 16.18], [4.44, 8.1, 16.18], [4.44, 6.39, 18.4], [6.67, 11.07, 18.4], [6.67, 9.58, 20.63], [4.44, 8.1, 20.63], [4.4, 6.38, 22.88], [6.71, 11.19, 22.73], [6.56, 9.76, 24.91], [4.39, 8.24, 25.0], [4.75, 6.61, 27.28], [6.55, 10.8, 27.33], [7.11, 12.1, 50.62], [3.75, 0.11, 49.32], [6.81, 2.29, 49.08], [5.58, 11.02, 49.23], [0.88, 1.23, 47.54], [6.79, 11.88, 47.21], [6.89, 2.37, 45.52], [3.93, 0.24, 45.52], [8.38, 0.24, 45.52], [6.89, 11.95, 43.67], [0.97, 1.31, 43.67], [3.93, 0.24, 41.82], [6.89, 2.37, 41.82], [5.41, 10.89, 41.82], [0.97, 1.31, 39.98], [6.89, 11.95, 39.98], [6.89, 2.37, 38.13], [3.93, 0.24, 38.13], [8.38, 0.24, 38.13], [6.89, 11.95, 36.28], [0.97, 1.31, 36.28], [3.89, 0.24, 34.41], [6.85, 2.29, 34.5], [5.43, 10.95, 34.45], [0.88, 1.32, 32.4], [6.77, 11.88, 32.52], [6.73, 2.57, 30.07], [4.03, 0.25, 30.67], [8.75, 0.68, 29.94], [1.72, 2.06, 28.89], [1.19, 7.84, 50.62], [6.71, 8.63, 49.32], [0.89, 10.81, 49.08], [8.54, 6.76, 49.23], [3.84, 9.75, 47.54], [0.86, 7.62, 47.21], [0.97, 10.89, 45.52], [6.89, 8.76, 45.52], [2.45, 8.76, 45.52], [0.97, 7.69, 43.67], [3.93, 9.82, 43.67], [6.89, 8.76, 41.82], [0.97, 10.89, 41.82], [8.38, 6.63, 41.82], [3.93, 9.82, 39.98], [0.97, 7.69, 39.98], [0.97, 10.89, 38.13], [6.89, 8.76, 38.13], [2.45, 8.76, 38.13], [0.97, 7.69, 36.28], [3.93, 9.82, 36.28], [6.95, 8.78, 34.51], [0.96, 10.95, 34.43], [8.38, 6.63, 34.58], [3.88, 9.65, 32.67], [0.92, 7.63, 32.49], [0.91, 10.53, 30.34], [6.86, 8.83, 31.19], [2.56, 8.73, 30.85], [4.15, 9.46, 29.12], [4.15, 3.58, 50.62], [0.78, 4.37, 49.32], [3.85, 6.55, 49.08], [2.62, 2.5, 49.23], [6.81, 5.49, 47.54], [3.83, 3.36, 47.21], [3.93, 6.63, 45.52], [0.97, 4.5, 45.52], [5.41, 4.5, 45.52], [3.93, 3.44, 43.67], [6.89, 5.57, 43.67], [0.97, 4.5, 41.82], [3.93, 6.63, 41.82], [2.45, 2.37, 41.82], [6.89, 5.57, 39.98], [3.93, 3.44, 39.98], [3.93, 6.63, 38.13], [0.97, 4.5, 38.13], [5.41, 4.5, 38.13], [3.93, 3.44, 36.28], [6.89, 5.57, 36.28], [0.99, 4.48, 34.46], [3.88, 6.6, 34.59], [2.43, 2.32, 34.4], [6.76, 5.5, 32.84], [3.96, 3.37, 32.44], [3.58, 6.27, 30.45], [0.81, 4.45, 31.12], [5.54, 4.68, 30.89], [7.15, 6.08, 29.59]], "relaxed_positions_A": [[2.22, 2.76, 7.84], [8.89, 1.56, 6.98], [0.0, 0.08, 9.41], [2.22, 4.74, 9.57], [2.22, 3.19, 11.74], [0.0, 1.71, 11.74], [0.0, 0.0, 13.96], [2.22, 4.68, 13.96], [2.22, 3.19, 16.18], [0.0, 1.71, 16.18], [0.0, 0.0, 18.4], [2.22, 4.68, 18.4], [2.22, 3.19, 20.63], [0.0, 1.71, 20.63], [0.05, 0.1, 22.97], [2.19, 4.64, 22.85], [2.25, 3.16, 25.07], [0.01, 1.61, 25.39], [8.42, 12.72, 27.98], [2.55, 4.76, 27.18], [2.22, 9.15, 7.84], [8.89, 7.95, 6.98], [0.0, 6.47, 9.41], [2.22, 11.12, 9.57], [2.22, 9.58, 11.74], [0.0, 8.1, 11.74], [0.0, 6.39, 13.96], [2.22, 11.07, 13.96], [2.22, 9.58, 16.18], [0.0, 8.1, 16.18], [0.0, 6.39, 18.4], [2.22, 11.07, 18.4], [2.22, 9.58, 20.63], [0.0, 8.1, 20.63], [8.88, 6.42, 22.88], [2.21, 11.11, 22.79], [2.17, 9.73, 25.04], [8.82, 8.24, 25.08], [0.13, 5.89, 26.55], [1.98, 11.21, 27.23], [6.66, 2.76, 7.84], [4.44, 1.56, 6.98], [4.45, 0.08, 9.41], [6.67, 4.74, 9.57], [6.67, 3.19, 11.74], [4.44, 1.71, 11.74], [4.44, 0.0, 13.96], [6.67, 4.68, 13.96], [6.67, 3.19, 16.18], [4.44, 1.71, 16.18], [4.44, 0.0, 18.4], [6.67, 4.68, 18.4], [6.67, 3.19, 20.63], [4.44, 1.71, 20.63], [4.43, 0.02, 22.9], [6.65, 4.7, 22.79], [6.71, 3.03, 24.83], [4.46, 1.64, 25.21], [4.41, 12.65, 27.52], [6.65, 4.43, 27.02], [6.66, 9.15, 7.84], [4.44, 7.95, 6.98], [4.45, 6.47, 9.41], [6.67, 11.12, 9.57], [6.67, 9.58, 11.74], [4.44, 8.1, 11.74], [4.44, 6.39, 13.96], [6.67, 11.07, 13.96], [6.67, 9.58, 16.18], [4.44, 8.1, 16.18], [4.44, 6.39, 18.4], [6.67, 11.07, 18.4], [6.67, 9.58, 20.63], [4.44, 8.1, 20.63], [4.39, 6.39, 22.88], [6.71, 11.19, 22.74], [6.58, 9.76, 24.93], [4.4, 8.23, 25.01], [4.73, 6.58, 27.27], [6.56, 10.81, 27.34], [7.1, 12.09, 50.64], [3.74, 0.1, 49.34], [6.8, 2.29, 49.09], [5.57, 11.01, 49.25], [0.87, 1.23, 47.56], [6.78, 11.87, 47.22], [6.88, 2.37, 45.54], [3.92, 0.24, 45.54], [8.36, 0.24, 45.54], [6.88, 11.95, 43.69], [0.96, 1.3, 43.69], [3.92, 0.24, 41.84], [6.88, 2.37, 41.84], [5.4, 10.88, 41.84], [0.96, 1.3, 39.99], [6.88, 11.95, 39.99], [6.88, 2.37, 38.14], [3.92, 0.24, 38.14], [8.36, 0.24, 38.14], [6.88, 11.95, 36.29], [0.96, 1.3, 36.29], [3.88, 0.24, 34.42], [6.87, 2.31, 34.5], [5.42, 10.94, 34.45], [0.88, 1.32, 32.41], [6.77, 11.9, 32.53], [6.74, 2.56, 30.08], [4.03, 0.23, 30.69], [8.75, 0.71, 29.95], [1.74, 2.05, 28.91], [1.18, 7.83, 50.64], [6.7, 8.62, 49.34], [0.88, 10.8, 49.09], [8.53, 6.75, 49.25], [3.83, 9.74, 47.56], [0.85, 7.61, 47.22], [0.96, 10.88, 45.54], [6.88, 8.75, 45.54], [2.44, 8.75, 45.54], [0.96, 7.69, 43.69], [3.92, 9.82, 43.69], [6.88, 8.75, 41.84], [0.96, 10.88, 41.84], [8.36, 6.63, 41.84], [3.92, 9.82, 39.99], [0.96, 7.69, 39.99], [0.96, 10.88, 38.14], [6.88, 8.75, 38.14], [2.44, 8.75, 38.14], [0.96, 7.69, 36.29], [3.92, 9.82, 36.29], [6.92, 8.78, 34.52], [0.94, 10.93, 34.43], [8.38, 6.64, 34.56], [3.88, 9.67, 32.68], [0.92, 7.64, 32.51], [0.93, 10.56, 30.34], [6.86, 8.85, 31.18], [2.57, 8.74, 30.87], [4.15, 9.48, 29.11], [4.14, 3.57, 50.64], [0.77, 4.36, 49.34], [3.84, 6.55, 49.09], [2.6, 2.5, 49.25], [6.79, 5.48, 47.56], [3.82, 3.36, 47.22], [3.92, 6.63, 45.54], [0.96, 4.5, 45.54], [5.4, 4.5, 45.54], [3.92, 3.43, 43.69], [6.88, 5.56, 43.69], [0.96, 4.5, 41.84], [3.92, 6.63, 41.84], [2.44, 2.37, 41.84], [6.88, 5.56, 39.99], [3.92, 3.43, 39.99], [3.92, 6.63, 38.14], [0.96, 4.5, 38.14], [5.4, 4.5, 38.14], [3.92, 3.43, 36.29], [6.88, 5.56, 36.29], [0.99, 4.48, 34.47], [3.89, 6.61, 34.57], [2.43, 2.32, 34.39], [6.77, 5.49, 32.84], [3.96, 3.35, 32.45], [3.6, 6.31, 30.5], [0.81, 4.46, 31.12], [5.55, 4.69, 30.92], [7.16, 6.09, 29.59]], "largest_force_eV_per_A": 0.046}, "notes_on_the_results": {"warnings": ["Spin–orbit coupling may close or invert InGaSb₂'s gap, so its edges may be out by a few tenths of an eV.", "Sr₃BiN's bare levels, and so the dipole, are those of its partly filled plane, and may be far from a real surface's. So may the line-up, where the crystals hardly bond.", "In r²SCAN's narrower gaps the two crystals' bands overlap, so charge that passes between them may make the offsets too small.", "The comparison with measurements had no search of the whole zone, and took every spin–orbit shift from r²SCAN, so it doesn't test how the edges of InGaSb₂ and Sr₃BiN are found here."], "why_null": "Values of other_endings that aren't known to be sound are left out."}, "run_times": ["structure search with the learned potential PET-MAD and D3 (170 atoms): 234 s on 16 vCPUs (Intel Xeon).", "r²SCAN+rVV10 potentials and edges of a bulk crystal in our DFT code, 2 runs (4 to 5 atoms): 4 to 5 s each on 16 vCPUs (AMD EPYC).", "HSE06 band edges of a bulk crystal in our DFT code, 2 runs (4 to 5 atoms): 6 s each on 16 vCPUs (AMD EPYC).", "r²SCAN+rVV10 relaxation of a slab in our DFT code, 4 runs (80 to 170 atoms): 114 to 1,345 s each on 16 vCPUs (Intel Xeon).", "r²SCAN+rVV10 single point of a slab in our DFT code, 4 runs (80 to 170 atoms): 116 to 1,121 s each on 16 vCPUs (Intel Xeon).", "r²SCAN+rVV10 relaxation of a slab in our DFT code (90 atoms): 321 s on 16 vCPUs (AMD EPYC).", "r²SCAN+rVV10 single point of a slab in our DFT code (90 atoms): 597 s on 16 vCPUs (Intel Xeon).", "r²SCAN+rVV10 single point of a slab in our DFT code, 2 runs (170 atoms): 258 to 260 s each on 32 vCPUs (AMD EPYC, Intel Xeon).", "r²SCAN+rVV10 single point of a slab in our DFT code, 4 runs (80 to 90 atoms): 87 to 192 s each on 16 vCPUs (Intel Xeon).", "potentials and band edges of a bulk crystal in our DFT code, in r²SCAN+rVV10, 2 runs (4 to 5 atoms): 4 to 9 s each on 16 vCPUs (AMD EPYC, Intel Xeon).", "r²SCAN+rVV10 relaxation of a slab in our DFT code (90 atoms): 240 s on 16 vCPUs (Intel Xeon).", "HSE06 band edges of InGaSb₂, at listed points and over the zone, in our DFT code (4 atoms): 8 s on 16 vCPUs (AMD EPYC).", "HSE06 band edges of InGaSb₂ over the zone, without and with spin–orbit coupling, each started from r²SCAN, in our DFT code (4 atoms): 70 s on 16 vCPUs (Intel Xeon).", "HSE06 band edges of Sr₃BiN, at listed points and over the zone, in our DFT code (5 atoms): 8 s on 16 vCPUs (AMD EPYC).", "HSE06 band edges of Sr₃BiN over the zone, without and with spin–orbit coupling, each started from r²SCAN, in our DFT code (5 atoms): 65 s on 16 vCPUs (Intel Xeon)."]}